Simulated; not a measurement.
{"material": "P6₃/mcm Ti₅Si₃(10-11) on Pbam Bi₂Al₄O₉(001)", "family": "metals on semiconductors and insulators", "design": {"substrate": "Bi2Al4O9", "film": "Ti5Si3", "fit": 1}, "method": "One abrupt interface between two stoichiometric slabs in vacuum, at 0 K, with the film strained to the substrate. Indices are on the axes of each space group's standard setting. Each crystal was relaxed beforehand in r²SCAN+rVV10 in VASP. The learned potential PET-MAD ranked its faces and endings, and with D3 chose the arrangement, and but for magnetic metals and some other magnets set the film's thinning and inner displacements and each slab's far face, which DFT holds as they are. r²SCAN+rVV10 in our DFT code (PAW, 480 eV, dipole correction) relaxed up to 6 Å on each side of the interface, and the same atoms of each slab alone, for up to three pairs of endings. The values are those of the pair with the highest work of separation less the cost of its two cuts, which is the potential's less what the bare slabs gain in DFT. Band edges are those of the unstrained bulk crystals in HSE06, plus any spin–orbit shift from r²SCAN in VASP, lined up by the atoms' potentials in each slab's middle, and followed to the interface along any field there.", "check_against_measurements": {"summary": "The barriers were compared with published measurements on 249 pairs, whatever face was measured and with a pair's two barriers related by its measured gap, and were 0.45 eV off for electrons and 0.53 for holes (root mean square), with the largest misses on wide gaps. Their differences between two substrates under one metal beat predicting none, though for electrons only narrowly without the gaps of over 5 eV, but those between two metals on one substrate didn't: they were 0.44 eV off against 0.38, though 70% of those measured at 0.2 eV or more had the right sign. The works were compared with those of 62 pairs, mostly from liquid drops on ceramics or glass and then raised by 28% (the median by which the solid metals' calculated surface energies exceed their liquids' measured surface tensions), and were 0.76 J/m² too high on average, most of all on nitrides, SiC and diamond, and their differences were worse than predicting none (1.04 against 0.54 J/m²). The dipole is unchecked. Where two metals' barriers were calculated to differ by 0.65 eV or more, the measured difference was typically a third of that, so a ranking of metals is the calculation's, and may not hold in real contacts. The 25 electron barriers that were calculated at 0.6 eV or less, with 1.5 eV or more for holes, were 0.5 eV too low on average. About a fifth of the library was added after this comparison: most of its magnets, ordered alloys and semimetals, every crystal of over 24 atoms, and those with Pr, Nd or a noble gas. Eleven electron barriers with those metals, seven of them Cr's, were then 0.77 eV off, or 0.43 without Cr on BN, which was 2.2 eV too low. Three more were stopped unfinished.", "properties": {"electron barrier": {"bar": "missed, with an error in a change of substrate of 0.63 eV, against a bar of 0.40 and 1.31 for predicting no change", "least_change_taken_as_resolved": "0.65 eV"}, "hole barrier": {"bar": "missed, with an error in a change of substrate of 0.80 eV, against a bar of 0.40 and 1.71 for predicting no change", "least_change_taken_as_resolved": "0.8 eV"}}, "failed": {"a barrier's change between two metals on one substrate": "an error of 0.44 eV, against a bar of 0.40 and 0.38 for predicting no change", "work of separation": "an error in a change of 1.04 J/m², against a bar of 0.45 and 0.54 for predicting no change"}}, "known_limit": "Against measurements of liquid metals on crystals with a gap, this method's works of separation did worse than predicting no change. They are those of ideal, clean faces, and can be many times the measured ones, above all on diamond, SiC and nitrides.", "warnings": ["Only those faces of Bi₂Al₄O₉ that have small cells were tried, so it may have one of lower energy.", "Nothing tests how far the two crystals would react in time, or whether this interface could be grown. Other faces, endings or oxygen contents can give very different values."], "caution": "Some of these results are doubtful; see the notes after them.", "substrate": {"formula": "Bi2Al4O9", "space_group": "Pbam", "lattice_lengths_A": [7.695, 8.102, 5.677], "face": "(001)", "cells_in_the_ending": 1, "outer_planes_before_relaxing": "Bi₂O₂, Al₂O₄ at 1.4 Å, Al₄O₆ at 2.8 Å (the cut goes through a plane of Bi₄O₄, and leaves it partly filled, with Bi₂O₂)", "on_the_relaxed_bare_face": "each element's outermost atom lies at a depth of 0.0 Å for O, 0.1 Å for Bi and 1.6 Å for Al", "hse06_gap_eV": 3.86, "r2scan_rvv10_gap_without_spin_orbit_coupling_eV": 3.17, "spin_orbit_coupling_included": true, "bare_ionisation_energy_eV": 5.94, "bare_electron_affinity_eV": 2.08}, "film": {"formula": "Ti5Si3", "space_group": "P6_3/mcm", "lattice_lengths_A": [7.44, 7.44, 5.104], "face": "(10-11)", "cells_in_the_ending": 1, "outer_planes_before_relaxing": "Ti₂, TiSi at 0.6 Å, TiSi at 1.0 Å, TiSi at 1.4 Å", "on_the_relaxed_bare_face": "each element's outermost atom lies at a depth of 0.0 Å for Ti and 0.3 Å for Si", "note": "The lattice lengths are the unstrained crystal's, and the bare levels the strained film's.", "bare_work_function_eV": 3.61}, "fit": "2 cells of Ti₅Si₃(10-11) on 2 of Bi₂Al₄O₉(001), with [1-210] along [100], in 124.7 Å² and 336 atoms; the film is strained by +3.4% and −1.4% in the plane and −0.5% along its normal", "values": {"electron_barrier_eV": 1.02, "hole_barrier_eV": 2.84, "work_of_separation_J_per_m2": 3.23, "shortest_distance_across_A": 1.81, "interface_dipole_eV": 0.51}, "standard_errors": {}, "definitions": {"electron_barrier_eV": "The substrate's conduction edge less the Fermi level.", "hole_barrier_eV": "The Fermi level less the substrate's valence edge.", "work_of_separation_J_per_m2": "The energy to part the interface into two relaxed slabs, with the film still strained.", "shortest_distance_across_A": "The shortest distance between an atom of the substrate and one of the film.", "interface_dipole_eV": "How far joining raises the film's levels against the substrate's, from where a common vacuum level puts them."}, "search": ["the learned potential PET-MAD, with D3's dispersion, relaxed 48 placings of 3 pairs of endings, and has a work of separation of 3.34 J/m² for this one", "Bi₂Al₄O₉ ends, before relaxing and in one cell of its face, in Bi₂O₂, Al₂O₄ at 1.4 Å, Al₄O₆ at 2.8 Å (the cut goes through a plane of Bi₄O₄, and leaves it partly filled, with Bi₂O₂)", "Ti₅Si₃ ends, before relaxing and in one cell of its face, in Ti₂, TiSi at 0.6 Å, TiSi at 1.0 Å, TiSi at 1.4 Å"], "other_endings": ["in the same DFT with Ti₅Si₃ ending in Ti, TiSi at 0.6 Å, TiSi at 1.0 Å, TiSi at 1.4 Å (the cut goes through a plane of Ti₂, and leaves it partly filled, with Ti), which ranks 0.74 J/m² behind: electron barrier 0.89 eV, hole barrier 2.97 eV, dipole +0.65 eV and work of separation 2.47 J/m², with a bare work function of 3.63 eV for Ti₅Si₃ and Ti–O nearest across (its joined cell's furthest atom, of Bi, moved 3.43 Å; less sure, for a rearranged joined cell and the start of a reaction or of mixing)", "in the same DFT with Ti₅Si₃ ending in TiSi, TiSi at 0.4 Å, TiSi at 0.8 Å, Ti₂ at 1.4 Å, which ranks 1.27 J/m² behind: electron barrier 1.21 eV, hole barrier 2.65 eV, dipole +0.47 eV and work of separation 1.97 J/m², with a bare work function of 3.76 eV for Ti₅Si₃ and Si–O nearest across (its joined cell's furthest atom, of O, moved 2.11 Å; less sure, for a rearranged joined cell and the start of a reaction or of mixing)"], "bonding": "shortest distance across 1.81 Å (Ti–O, the film's atom first); contacts within 1.17 times their covalent radii and 0.7 Å of both atoms' shortest: Ti–O 14.4 per nm² at 1.81–2.49 Å, Si–Bi 4.0 per nm² at 2.63–2.76 Å, Ti–Bi 4.0 per nm² at 2.73–3.14 Å", "structure": {"cell_A": [[7.695, 0.0, 0.0], [0.0, 16.203, 0.0], [0.0, 0.0, 48.0]], "symbols": "Bi Bi O O O O O O Al Al Al Al Al Al O O O O O O Al Al O O O O Bi Bi Bi Bi O O O O O O O O Al Al Al Al Al Al O O O O O O Al Al O O O O Bi Bi Bi Bi O O O O O O O O Al Al Al Al Al Al O O O O O O Al Al O O O O Bi Bi Bi Bi O O O O O O O O Al Al Al Al Al Al O O O O O O Al Al O O O O Bi Bi O O Bi Bi O O O O O O Al Al Al Al Al Al O O O O O O Al Al O O O O Bi Bi Bi Bi O O O O O O O O Al Al Al Al Al Al O O O O O O Al Al O O O O Bi Bi Bi Bi O O O O O O O O Al Al Al Al Al Al O O O O O O Al Al O O O O Bi Bi Bi Bi O O O O O O O O Al Al Al Al Al Al O O O O O O Al Al O O O O Bi Bi O O Si Ti Ti Si Ti Si Ti Ti Si Ti Ti Si Ti Si Ti Ti Si Ti Ti Si Ti Si Ti Ti Si Ti Ti Si Ti Si Ti Ti Si Ti Ti Si Ti Si Ti Ti Si Ti Ti Si Ti Si Ti Ti Si Ti Ti Si Ti Si Ti Ti Si Ti Ti Si Ti Si Ti Ti Si Ti Ti Si Ti Si Ti Ti Si Ti Ti Si Ti Si Ti Ti Si Ti Ti Si Ti Si Ti Ti Si Ti Ti Si Ti Si Ti Ti", "substrate_atoms": 240, "positions_from_the_learned_potential_A": [[6.68, 5.65, 6.84], [4.87, 1.59, 6.83], [6.65, 7.71, 6.71], [4.89, 3.66, 6.71], [6.57, 1.71, 8.13], [0.59, 6.31, 8.1], [4.98, 5.76, 8.13], [3.26, 2.25, 8.1], [7.45, 0.03, 8.27], [4.09, 4.07, 8.27], [6.63, 2.75, 9.6], [1.17, 5.35, 9.49], [2.68, 1.3, 9.49], [4.91, 6.8, 9.6], [0.11, 4.0, 9.74], [3.73, 16.15, 9.74], [6.52, 7.49, 9.67], [1.0, 0.72, 9.4], [2.84, 4.77, 9.4], [5.02, 3.43, 9.67], [0.0, 0.01, 10.93], [3.84, 4.06, 10.93], [1.03, 6.47, 10.9], [6.77, 1.68, 11.01], [2.82, 2.42, 10.9], [4.78, 5.73, 11.01], [6.41, 5.39, 12.38], [1.28, 2.71, 12.38], [2.56, 6.76, 12.38], [5.13, 1.34, 12.38], [6.59, 7.55, 12.38], [1.1, 0.55, 12.38], [2.75, 4.61, 12.38], [4.95, 3.5, 12.38], [6.72, 1.67, 13.81], [0.97, 6.43, 13.81], [4.82, 5.72, 13.81], [2.87, 2.38, 13.81], [0.0, 0.0, 13.86], [3.85, 4.05, 13.86], [6.55, 2.74, 15.22], [1.14, 5.36, 15.22], [2.7, 1.31, 15.22], [4.99, 6.79, 15.22], [0.0, 4.05, 15.22], [3.85, 0.0, 15.22], [6.64, 7.4, 15.22], [1.06, 0.71, 15.22], [2.79, 4.76, 15.22], [4.91, 3.34, 15.22], [0.0, 0.0, 16.58], [3.85, 4.05, 16.58], [0.97, 6.43, 16.64], [6.72, 1.67, 16.64], [2.87, 2.38, 16.64], [4.82, 5.72, 16.64], [6.41, 5.39, 18.06], [1.28, 2.71, 18.06], [2.56, 6.76, 18.06], [5.13, 1.34, 18.06], [6.59, 7.55, 18.06], [1.1, 0.55, 18.06], [2.75, 4.61, 18.06], [4.95, 3.5, 18.06], [6.72, 1.67, 19.48], [0.97, 6.43, 19.48], [4.82, 5.72, 19.48], [2.87, 2.38, 19.48], [0.0, 0.0, 19.54], [3.85, 4.05, 19.54], [6.55, 2.74, 20.9], [1.14, 5.36, 20.9], [2.7, 1.31, 20.9], [4.99, 6.79, 20.9], [0.0, 4.05, 20.9], [3.85, 0.0, 20.9], [6.64, 7.4, 20.9], [1.06, 0.71, 20.9], [2.79, 4.76, 20.9], [4.91, 3.34, 20.9], [0.0, 0.0, 22.26], [3.85, 4.05, 22.26], [0.97, 6.43, 22.32], [6.72, 1.67, 22.32], [2.87, 2.38, 22.32], [4.82, 5.72, 22.32], [6.43, 5.37, 23.7], [1.25, 2.75, 23.68], [2.57, 6.82, 23.71], [5.14, 1.33, 23.77], [6.59, 7.52, 23.7], [1.08, 0.58, 23.8], [2.75, 4.68, 23.69], [4.92, 3.5, 23.7], [6.74, 1.64, 25.27], [0.96, 6.43, 25.15], [4.86, 5.67, 25.18], [2.77, 2.45, 25.14], [7.67, 0.01, 25.26], [3.79, 4.09, 25.09], [6.58, 2.88, 26.54], [1.13, 5.46, 26.63], [2.7, 1.33, 26.5], [4.99, 6.66, 26.65], [0.05, 4.13, 26.37], [3.84, 0.03, 26.2], [6.62, 7.34, 26.56], [1.05, 0.67, 26.76], [2.83, 4.92, 26.61], [4.93, 3.39, 26.35], [0.21, 15.77, 27.91], [3.95, 3.99, 27.66], [0.77, 6.55, 28.16], [6.49, 2.4, 28.25], [3.02, 2.5, 27.82], [4.92, 5.37, 28.28], [1.14, 3.31, 29.11], [4.83, 8.52, 29.06], [7.38, 0.21, 29.51], [2.66, 5.72, 30.37], [6.68, 13.75, 6.84], [4.87, 9.7, 6.83], [6.65, 15.81, 6.71], [4.89, 11.76, 6.71], [6.57, 9.82, 8.13], [0.59, 14.41, 8.1], [4.98, 13.86, 8.13], [3.26, 10.35, 8.1], [7.45, 8.13, 8.27], [4.09, 12.18, 8.27], [6.63, 10.85, 9.6], [1.17, 13.45, 9.49], [2.68, 9.4, 9.49], [4.91, 14.9, 9.6], [0.11, 12.1, 9.74], [3.73, 8.05, 9.74], [6.52, 15.59, 9.67], [1.0, 8.82, 9.4], [2.84, 12.87, 9.4], [5.02, 11.53, 9.67], [0.0, 8.11, 10.93], [3.84, 12.16, 10.93], [1.03, 14.57, 10.9], [6.77, 9.78, 11.01], [2.82, 10.52, 10.9], [4.78, 13.83, 11.01], [6.41, 13.49, 12.38], [1.28, 10.82, 12.38], [2.56, 14.87, 12.38], [5.13, 9.44, 12.38], [6.59, 15.65, 12.38], [1.1, 8.66, 12.38], [2.75, 12.71, 12.38], [4.95, 11.6, 12.38], [6.72, 9.77, 13.81], [0.97, 14.53, 13.81], [4.82, 13.82, 13.81], [2.87, 10.48, 13.81], [0.0, 8.1, 13.86], [3.85, 12.15, 13.86], [6.55, 10.84, 15.22], [1.14, 13.47, 15.22], [2.7, 9.41, 15.22], [4.99, 14.89, 15.22], [0.0, 12.15, 15.22], [3.85, 8.1, 15.22], [6.64, 15.5, 15.22], [1.06, 8.81, 15.22], [2.79, 12.86, 15.22], [4.91, 11.45, 15.22], [0.0, 8.1, 16.58], [3.85, 12.15, 16.58], [0.97, 14.53, 16.64], [6.72, 9.77, 16.64], [2.87, 10.48, 16.64], [4.82, 13.82, 16.64], [6.41, 13.49, 18.06], [1.28, 10.82, 18.06], [2.56, 14.87, 18.06], [5.13, 9.44, 18.06], [6.59, 15.65, 18.06], [1.1, 8.66, 18.06], [2.75, 12.71, 18.06], [4.95, 11.6, 18.06], [6.72, 9.77, 19.48], [0.97, 14.53, 19.48], [4.82, 13.82, 19.48], [2.87, 10.48, 19.48], [0.0, 8.1, 19.54], [3.85, 12.15, 19.54], [6.55, 10.84, 20.9], [1.14, 13.47, 20.9], [2.7, 9.41, 20.9], [4.99, 14.89, 20.9], [0.0, 12.15, 20.9], [3.85, 8.1, 20.9], [6.64, 15.5, 20.9], [1.06, 8.81, 20.9], [2.79, 12.86, 20.9], [4.91, 11.45, 20.9], [0.0, 8.1, 22.26], [3.85, 12.15, 22.26], [0.97, 14.53, 22.32], [6.72, 9.77, 22.32], [2.87, 10.48, 22.32], [4.82, 13.82, 22.32], [6.42, 13.47, 23.76], [1.29, 10.82, 23.75], [2.55, 14.87, 23.75], [5.12, 9.41, 23.7], [6.6, 15.63, 23.8], [1.09, 8.66, 23.71], [2.77, 12.71, 23.76], [4.98, 11.58, 23.77], [6.67, 9.69, 25.2], [0.99, 14.59, 25.26], [4.85, 13.74, 25.27], [2.94, 10.44, 25.17], [7.67, 8.06, 25.12], [3.88, 12.11, 25.18], [6.62, 10.79, 26.61], [1.1, 13.35, 26.58], [2.78, 9.29, 26.53], [4.9, 14.91, 26.61], [7.66, 12.11, 26.18], [3.83, 7.93, 26.3], [6.57, 15.51, 26.73], [1.13, 8.73, 26.45], [2.7, 12.64, 26.51], [4.94, 11.41, 26.69], [0.03, 8.19, 27.7], [3.64, 11.93, 27.81], [0.97, 14.19, 28.16], [7.1, 9.79, 28.02], [2.93, 10.18, 28.12], [4.45, 13.98, 28.12], [6.59, 12.58, 29.34], [3.58, 0.44, 29.34], [1.54, 8.19, 30.2], [3.0, 12.33, 29.44], [3.18, 12.11, 41.13], [1.62, 9.91, 41.29], [7.22, 15.78, 40.78], [4.66, 15.6, 40.97], [5.46, 13.12, 40.79], [6.88, 11.02, 40.54], [4.47, 10.25, 39.85], [2.51, 14.44, 39.95], [7.68, 13.72, 39.41], [1.47, 11.54, 39.37], [7.36, 9.07, 39.05], [2.36, 9.13, 38.93], [5.37, 14.72, 38.65], [3.86, 12.58, 38.67], [6.3, 11.89, 38.01], [0.59, 16.0, 38.01], [3.05, 15.28, 37.44], [1.54, 13.13, 37.39], [3.38, 10.71, 36.99], [0.67, 10.67, 37.03], [1.51, 8.22, 36.65], [6.9, 14.19, 36.61], [6.3, 9.5, 36.04], [4.43, 13.48, 36.03], [3.84, 8.74, 35.47], [1.5, 14.71, 35.37], [7.39, 12.27, 35.06], [2.39, 12.27, 35.1], [1.52, 9.83, 34.74], [3.82, 15.78, 34.64], [4.51, 11.08, 34.2], [6.29, 15.07, 34.07], [6.92, 10.35, 33.49], [5.38, 8.25, 33.43], [3.38, 13.82, 33.1], [0.67, 13.9, 32.99], [1.54, 11.5, 32.82], [3.1, 9.37, 32.73], [0.63, 8.56, 32.04], [6.21, 12.67, 32.26], [3.82, 11.78, 31.76], [5.39, 9.88, 31.37], [7.19, 15.37, 31.1], [2.26, 15.24, 31.27], [1.48, 13.0, 30.48], [0.07, 10.82, 30.97], [4.21, 13.89, 30.0], [2.49, 10.1, 30.09], [7.03, 4.01, 41.13], [5.47, 1.81, 41.29], [3.38, 7.68, 40.78], [0.81, 7.5, 40.97], [1.61, 5.02, 40.79], [3.03, 2.92, 40.54], [0.63, 2.15, 39.85], [6.36, 6.34, 39.95], [3.84, 5.62, 39.41], [5.32, 3.44, 39.37], [3.52, 0.97, 39.05], [6.2, 1.02, 38.93], [1.53, 6.62, 38.65], [0.01, 4.48, 38.67], [2.45, 3.78, 38.01], [4.44, 7.9, 38.01], [6.9, 7.18, 37.44], [5.39, 5.03, 37.39], [7.23, 2.61, 36.99], [4.52, 2.57, 37.03], [5.36, 0.12, 36.65], [3.05, 6.09, 36.61], [2.45, 1.4, 36.04], [0.58, 5.37, 36.03], [7.68, 0.67, 35.45], [5.36, 6.61, 35.36], [3.5, 4.17, 35.01], [6.22, 4.17, 35.02], [5.34, 1.73, 34.68], [7.69, 7.7, 34.61], [0.57, 2.98, 33.99], [2.45, 6.97, 34.01], [3.02, 2.25, 33.4], [1.49, 0.15, 33.39], [7.24, 5.78, 33.04], [4.54, 5.81, 32.98], [5.34, 3.38, 32.67], [6.86, 1.17, 32.63], [4.43, 0.38, 32.15], [2.42, 4.55, 32.02], [7.54, 3.85, 31.45], [1.43, 1.63, 31.23], [3.27, 7.39, 31.15], [6.17, 7.28, 31.16], [5.15, 5.07, 30.23], [3.88, 2.79, 30.74], [0.82, 6.29, 30.05], [6.27, 1.87, 29.96]], "relaxed_positions_A": [[6.68, 5.65, 6.84], [4.87, 1.59, 6.83], [6.65, 7.71, 6.71], [4.89, 3.66, 6.71], [6.57, 1.71, 8.13], [0.59, 6.31, 8.1], [4.98, 5.76, 8.13], [3.26, 2.25, 8.1], [7.45, 0.03, 8.27], [4.09, 4.07, 8.27], [6.63, 2.75, 9.6], [1.17, 5.35, 9.49], [2.68, 1.3, 9.49], [4.91, 6.8, 9.6], [0.11, 4.0, 9.74], [3.73, 16.15, 9.74], [6.52, 7.49, 9.67], [1.0, 0.72, 9.4], [2.84, 4.77, 9.4], [5.02, 3.43, 9.67], [0.0, 0.01, 10.93], [3.84, 4.06, 10.93], [1.03, 6.47, 10.9], [6.77, 1.68, 11.01], [2.82, 2.42, 10.9], [4.78, 5.73, 11.01], [6.41, 5.39, 12.38], [1.28, 2.71, 12.38], [2.56, 6.76, 12.38], [5.13, 1.34, 12.38], [6.59, 7.55, 12.38], [1.1, 0.55, 12.38], [2.75, 4.61, 12.38], [4.95, 3.5, 12.38], [6.72, 1.67, 13.81], [0.97, 6.43, 13.81], [4.82, 5.72, 13.81], [2.87, 2.38, 13.81], [0.0, 0.0, 13.86], [3.85, 4.05, 13.86], [6.55, 2.74, 15.22], [1.14, 5.36, 15.22], [2.7, 1.31, 15.22], [4.99, 6.79, 15.22], [0.0, 4.05, 15.22], [3.85, 0.0, 15.22], [6.64, 7.4, 15.22], [1.06, 0.71, 15.22], [2.79, 4.76, 15.22], [4.91, 3.34, 15.22], [0.0, 0.0, 16.58], [3.85, 4.05, 16.58], [0.97, 6.43, 16.64], [6.72, 1.67, 16.64], [2.87, 2.38, 16.64], [4.82, 5.72, 16.64], [6.41, 5.39, 18.06], [1.28, 2.71, 18.06], [2.56, 6.76, 18.06], [5.13, 1.34, 18.06], [6.59, 7.55, 18.06], [1.1, 0.55, 18.06], [2.75, 4.61, 18.06], [4.95, 3.5, 18.06], [6.72, 1.67, 19.48], [0.97, 6.43, 19.48], [4.82, 5.72, 19.48], [2.87, 2.38, 19.48], [0.0, 0.0, 19.54], [3.85, 4.05, 19.54], [6.55, 2.74, 20.9], [1.14, 5.36, 20.9], [2.7, 1.31, 20.9], [4.99, 6.79, 20.9], [0.0, 4.05, 20.9], [3.85, 0.0, 20.9], [6.64, 7.4, 20.9], [1.06, 0.71, 20.9], [2.79, 4.76, 20.9], [4.91, 3.34, 20.9], [0.0, 0.0, 22.26], [3.85, 4.05, 22.26], [0.97, 6.43, 22.32], [6.72, 1.67, 22.32], [2.87, 2.38, 22.32], [4.82, 5.72, 22.32], [6.42, 5.36, 23.73], [1.23, 2.75, 23.65], [2.57, 6.8, 23.73], [5.14, 1.34, 23.79], [6.57, 7.52, 23.69], [1.1, 0.57, 23.78], [2.72, 4.64, 23.68], [4.94, 3.49, 23.69], [6.76, 1.68, 25.24], [0.97, 6.44, 25.14], [4.83, 5.68, 25.15], [2.75, 2.48, 25.12], [7.69, 0.03, 25.24], [3.79, 4.09, 25.08], [6.59, 2.89, 26.55], [1.12, 5.49, 26.64], [2.69, 1.35, 26.49], [4.95, 6.62, 26.67], [0.04, 4.16, 26.35], [3.84, 0.08, 26.12], [6.59, 7.29, 26.52], [1.07, 0.65, 26.75], [2.8, 4.9, 26.57], [4.93, 3.38, 26.33], [0.16, 15.76, 27.86], [3.92, 3.98, 27.63], [0.82, 6.61, 28.19], [6.53, 2.43, 28.27], [2.99, 2.49, 27.81], [4.83, 5.42, 28.22], [1.22, 3.33, 29.23], [4.98, 8.46, 29.16], [7.21, 0.08, 29.43], [2.87, 5.75, 30.47], [6.68, 13.75, 6.84], [4.87, 9.7, 6.83], [6.65, 15.81, 6.71], [4.89, 11.76, 6.71], [6.57, 9.82, 8.13], [0.59, 14.41, 8.1], [4.98, 13.86, 8.13], [3.26, 10.35, 8.1], [7.45, 8.13, 8.27], [4.09, 12.18, 8.27], [6.63, 10.85, 9.6], [1.17, 13.45, 9.49], [2.68, 9.4, 9.49], [4.91, 14.9, 9.6], [0.11, 12.1, 9.74], [3.73, 8.05, 9.74], [6.52, 15.59, 9.67], [1.0, 8.82, 9.4], [2.84, 12.87, 9.4], [5.02, 11.53, 9.67], [0.0, 8.11, 10.93], [3.84, 12.16, 10.93], [1.03, 14.57, 10.9], [6.77, 9.78, 11.01], [2.82, 10.52, 10.9], [4.78, 13.83, 11.01], [6.41, 13.49, 12.38], [1.28, 10.82, 12.38], [2.56, 14.87, 12.38], [5.13, 9.44, 12.38], [6.59, 15.65, 12.38], [1.1, 8.66, 12.38], [2.75, 12.71, 12.38], [4.95, 11.6, 12.38], [6.72, 9.77, 13.81], [0.97, 14.53, 13.81], [4.82, 13.82, 13.81], [2.87, 10.48, 13.81], [0.0, 8.1, 13.86], [3.85, 12.15, 13.86], [6.55, 10.84, 15.22], [1.14, 13.47, 15.22], [2.7, 9.41, 15.22], [4.99, 14.89, 15.22], [0.0, 12.15, 15.22], [3.85, 8.1, 15.22], [6.64, 15.5, 15.22], [1.06, 8.81, 15.22], [2.79, 12.86, 15.22], [4.91, 11.45, 15.22], [0.0, 8.1, 16.58], [3.85, 12.15, 16.58], [0.97, 14.53, 16.64], [6.72, 9.77, 16.64], [2.87, 10.48, 16.64], [4.82, 13.82, 16.64], [6.41, 13.49, 18.06], [1.28, 10.82, 18.06], [2.56, 14.87, 18.06], [5.13, 9.44, 18.06], [6.59, 15.65, 18.06], [1.1, 8.66, 18.06], [2.75, 12.71, 18.06], [4.95, 11.6, 18.06], [6.72, 9.77, 19.48], [0.97, 14.53, 19.48], [4.82, 13.82, 19.48], [2.87, 10.48, 19.48], [0.0, 8.1, 19.54], [3.85, 12.15, 19.54], [6.55, 10.84, 20.9], [1.14, 13.47, 20.9], [2.7, 9.41, 20.9], [4.99, 14.89, 20.9], [0.0, 12.15, 20.9], [3.85, 8.1, 20.9], [6.64, 15.5, 20.9], [1.06, 8.81, 20.9], [2.79, 12.86, 20.9], [4.91, 11.45, 20.9], [0.0, 8.1, 22.26], [3.85, 12.15, 22.26], [0.97, 14.53, 22.32], [6.72, 9.77, 22.32], [2.87, 10.48, 22.32], [4.82, 13.82, 22.32], [6.41, 13.48, 23.78], [1.3, 10.81, 23.78], [2.56, 14.88, 23.76], [5.11, 9.4, 23.7], [6.59, 15.66, 23.78], [1.09, 8.66, 23.7], [2.76, 12.7, 23.77], [4.96, 11.58, 23.77], [6.63, 9.67, 25.18], [1.01, 14.58, 25.24], [4.84, 13.76, 25.29], [2.92, 10.42, 25.21], [7.65, 8.05, 25.1], [3.88, 12.12, 25.21], [6.59, 10.78, 26.6], [1.08, 13.35, 26.56], [2.72, 9.22, 26.54], [4.92, 14.99, 26.59], [7.64, 12.11, 26.13], [3.8, 7.9, 26.36], [6.6, 15.53, 26.62], [1.08, 8.69, 26.41], [2.71, 12.69, 26.56], [4.89, 11.38, 26.72], [-0.04, 8.17, 27.66], [3.5, 11.72, 27.79], [0.91, 14.2, 28.11], [7.02, 9.77, 27.98], [2.8, 10.11, 28.13], [4.61, 14.37, 28.24], [6.68, 12.49, 29.38], [3.73, 0.57, 29.39], [1.77, 8.18, 30.42], [3.09, 12.4, 29.38], [3.32, 12.18, 41.23], [1.76, 9.98, 41.39], [7.36, 15.85, 40.88], [4.79, 15.67, 41.08], [5.6, 13.19, 40.89], [7.02, 11.09, 40.64], [4.61, 10.33, 39.95], [2.65, 14.51, 40.06], [7.82, 13.8, 39.52], [1.61, 11.61, 39.47], [7.5, 9.14, 39.15], [2.49, 9.2, 39.04], [5.51, 14.79, 38.75], [4.0, 12.65, 38.78], [6.44, 11.96, 38.11], [0.73, 16.08, 38.11], [3.19, 15.35, 37.54], [1.68, 13.2, 37.49], [3.52, 10.78, 37.1], [0.81, 10.74, 37.13], [1.65, 8.29, 36.75], [7.04, 14.26, 36.71], [6.44, 9.57, 36.15], [4.57, 13.55, 36.14], [3.99, 8.82, 35.56], [1.65, 14.78, 35.46], [7.54, 12.36, 35.12], [2.52, 12.33, 35.19], [1.65, 9.89, 34.84], [3.97, 15.84, 34.73], [4.63, 11.14, 34.29], [6.44, 15.13, 34.13], [7.06, 10.42, 33.55], [5.53, 8.31, 33.51], [3.5, 13.87, 33.19], [0.81, 13.97, 33.04], [1.66, 11.55, 32.89], [3.25, 9.48, 32.82], [0.77, 8.58, 32.15], [6.35, 12.75, 32.29], [3.94, 11.8, 31.83], [5.53, 9.92, 31.43], [7.39, 15.46, 31.13], [2.37, 15.3, 31.28], [1.57, 13.01, 30.53], [0.18, 10.84, 31.05], [4.28, 13.88, 29.96], [2.56, 10.11, 30.2], [7.17, 4.08, 41.23], [5.61, 1.88, 41.39], [3.52, 7.75, 40.88], [0.95, 7.57, 41.08], [1.75, 5.09, 40.89], [3.17, 2.99, 40.64], [0.77, 2.22, 39.95], [6.5, 6.41, 40.06], [3.98, 5.69, 39.52], [5.46, 3.51, 39.47], [3.65, 1.04, 39.15], [6.34, 1.1, 39.04], [1.67, 6.69, 38.75], [0.15, 4.55, 38.78], [2.59, 3.86, 38.11], [4.58, 7.97, 38.11], [7.04, 7.25, 37.54], [5.53, 5.1, 37.49], [7.37, 2.68, 37.1], [4.66, 2.64, 37.13], [5.5, 0.19, 36.75], [3.19, 6.16, 36.71], [2.59, 1.47, 36.15], [0.72, 5.45, 36.14], [7.83, 0.74, 35.54], [5.51, 6.67, 35.46], [3.67, 4.24, 35.1], [6.37, 4.23, 35.12], [5.48, 1.79, 34.76], [7.83, 7.77, 34.7], [0.73, 3.03, 34.08], [2.6, 7.04, 34.14], [3.18, 2.34, 33.47], [1.66, 0.2, 33.48], [7.36, 5.84, 33.14], [4.67, 5.87, 33.07], [5.49, 3.45, 32.74], [7.0, 1.26, 32.65], [4.55, 0.44, 32.25], [2.51, 4.63, 32.13], [7.72, 3.89, 31.59], [1.62, 1.73, 31.41], [3.46, 7.46, 31.34], [6.29, 7.33, 31.22], [4.85, 5.34, 30.22], [4.01, 2.85, 30.84], [1.03, 6.37, 30.1], [6.4, 1.83, 29.97]], "largest_force_eV_per_A": 0.064}, "notes_on_the_results": {"warnings": ["Bi₂Al₄O₉'s bare levels, and so the dipole, are those of its partly filled plane, and may be far from a real surface's. So may the line-up, where the crystals hardly bond.", "The joined cell has rearranged, moving an atom of Bi in Bi₂Al₄O₉ by 3.0 Å, and another search could end elsewhere.", "The crystals have begun to react or mix, and the values include that. These atoms have lost at least half of their shortest bonds to their own crystal, and are bonded to the other: 2 O of Bi₂Al₄O₉ (from Al to Ti), 2 Bi of Bi₂Al₄O₉ (from O to Si) and 4 O of Bi₂Al₄O₉ (from Bi to Ti)."]}, "run_times": ["structure search with the learned potential PET-MAD and D3 (336 atoms): 2,374 s on 16 vCPUs (AMD EPYC).", "r²SCAN+rVV10 potentials and edges of a bulk crystal in our DFT code (30 atoms): 7 s on 16 vCPUs (AMD EPYC).", "HSE06 band edges of a bulk crystal in our DFT code (30 atoms): 16 s on 60 vCPUs (AMD EPYC).", "r²SCAN+rVV10 relaxation of a slab in our DFT code, 8 runs (96 to 336 atoms): 212 to 4,161 s each on 16 vCPUs (Intel Xeon).", "r²SCAN+rVV10 single point of a slab in our DFT code, 3 runs (336 atoms): 308 to 600 s each on 60 vCPUs (AMD EPYC, Intel Xeon).", "r²SCAN+rVV10 single point of a slab in our DFT code, 4 runs (96 to 240 atoms): 140 to 272 s each on 16 vCPUs (Intel Xeon)."]}